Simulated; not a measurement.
{"reaction": "VOCl3 + HCl → V(OH)Cl4", "what": "Addition in the gas: the H–Cl bond of HCl adds across V=O, with Cl going to V.", "about": "One reaction of two uncharged molecules in the gas. The first is a precursor for atomic layer or chemical vapour deposition, a fragment of one or the product of its earlier exchanges, and the other a co-reactant, etchant, by-product or radical that it may meet. Such reactions run where doses overlap, and are only analogues of those on a surface. The reaction was listed by rule, so the same pair may react faster in another way, and its molecules may never have been made. Each is taken as a monomer, though some, such as BH3 and many of Al's, dimerise. Formulas show which atoms are joined, and no multiple bonds.", "method": {"program": "PySCF 2.15.1, in Gaussian basis sets with density fitting. Elements beyond Kr have scalar-relativistic core potentials, and lighter ones no relativity.", "search": "The learned potential OrbMol-v2 searched each molecule's shapes, conformers and spins. It sought the path from random guesses with the bonds half made, and by drawing the free molecules together, and followed each saddle down on both sides. Isomers of one complex are taken to interconvert freely.", "structures": "The lowest few forms of each molecule and the lowest path's saddles were relaxed in ωB97X-D3(BJ), in def2-TZVP with def2-SVP on C and H. So were that path's intermediates, and the reactants' complex and the deepest one where the potential binds them by over 34 kJ/mol, in one whole spin. That functional also gave the harmonic vibrations (by finite differences), the dipoles, the Mayer bond orders and the Hirshfeld charges, whose free atoms are spherical, spin-restricted Hartree–Fock ones.", "energies": "Single points on those structures in def2-TZVPD, with no counterpoise correction. ωB97M-V is the main method, and each molecule has the spin that is lowest in it. Open shells are unrestricted, and so is a singlet saddle, pair's complex or molecule with a partly filled d shell, where ωB97X-D3(BJ) finds that lower. Those states were tested for stability only in that functional, from which the others start. The d⁰ molecules of Cr, Ru and Os were tested too, unless a doubt says otherwise, but are taken as open shells only where all four functionals prefer that by 8 kJ/mol or more, since exact exchange favours it. Other singlet molecules are restricted and untested. r²SCAN has no exact exchange, and usually puts barriers too low. Spin–orbit coupling is left out, but for the levels of free O, OH and halogen atoms, which are from separate first-order PBE0 runs in our DFT code.", "CCSD(T)": "On restricted Hartree–Fock orbitals with a frozen core, in def2-TZVPP, plus MP2's change on going to def2-QZVPP. It isn't extrapolated to a complete basis. Transition metals' outer s and p shells, and the d shells of Ga to Br and In to I, are correlated in these valence bases with no counterpoise correction, which overbinds their saddles and complexes (by up to 26 kJ/mol, or 39%, in a few tests in MP2).", "thermal_terms": "Ideal gases at 1 bar, of rigid rotors with unscaled harmonic vibrations, each in one conformer. The entropy of modes under about 100 cm⁻¹ is damped by Grimme's formula. All the methods share these terms.", "rates": "Transition-state theory from the free reactants over each saddle, with Eckart's tunnelling. That is in series with their meeting, as hard spheres 5 Å across, and with the products' parting, by detailed balance with such a meeting (or for a single product, with its falling apart at kT/h). They're forward rates, in the limit of high pressure, with any complex in a steady state. An error of 10 kJ/mol changes one eightfold at 300 °C. The shared entropies' error can be tenfold too, and isn't in the spread."}, "known_errors": ["Against measurements on small molecules, ωB97M-V missed three of our five marks. Its reaction enthalpies are off by 7 kJ/mol on average (8%) in 27 cases with no transition metal, which passed, and by 20 (24%) in 14 with one, which missed. Its 16 rates of abstraction are off threefold on average, which passed. Its 12 other rates are off twentyfold, and their changes between like cases by 106%, which missed. The worst are its only two of transition metals: Ti(NMe2)4 with NH3 is ten million times too slow, for no known reason, and Fe(CO)4 with H2, which changes spin, 20,000 times too fast. Its 20 activation energies are off by 7 kJ/mol (42%), which missed. In that order CCSD(T), which lacks that Ti case, is off by 6%, 16%, elevenfold, eightfold and 21%. Four more cases have no calculated rate. Nearly all the rates are of silanes and germanes, and none is of Mo, W, Ru, Rh or Ir, nor of an exchange between centres, a silylation, an addition to an oxo or a transfer of O.", "In 47 random cases with a rate, most of them small, a separate search from other random starts gave one over ten times higher in 1 (2%), by 300,000 times, and over ten times lower in 2.", "DFT refines only the potential's lowest saddle for a stage, unless that fails. "], "molecules": {"VOCl3": {"spin": "singlet", "charges_e": ["V +0.45"], "dipole_D": 0.34, "symmetry_number": 3}, "HCl": {"spin": "singlet", "reacting_bonds": ["H–Cl 1.28 Å, order 0.99"], "dipole_D": 1.26, "symmetry_number": 1}, "V(OH)Cl4": {"spin": "singlet", "reacting_bonds": ["V–Cl 2.12 Å, order 1.21", "H–O 0.97 Å, order 0.91"], "charges_e": ["V +0.40"], "dipole_D": 2.01, "symmetry_number": 1}}, "the_parted_bond_in_the_product": "H–Cl 3.64 Å, order 0.00", "reaction_enthalpy_at_298_K_kJ_mol": {"ωB97M-V": 101.1, "PW6B95-D3(BJ)": 80.5, "PBE0-D3(BJ)": 80.0, "r²SCAN-D4": 66.2, "CCSD(T)": 103.9, "range": "37.7 kJ/mol, 44% of their mean size", "signs": "agree"}, "of_which_zero_point_kJ_mol": 12.5, "reaction_entropy_at_298_K_J_mol_K": -138.0, "ωB97M-V_reaction_free_energy_at_1_bar_kJ_mol": {"100 °C": 152.9, "200 °C": 166.9, "300 °C": 180.9, "400 °C": 194.7}, "paths": [{"whole_spin": "singlet", "tries": 192, "path": "The lowest found. A lower one may exist.", "stages": [{"saddle_between": "the reactants' complex and the product, by descents in DFT", "imaginary_mode_cm-1": "760i", "enthalpy_over_the_free_reactants_at_298_K_kJ_mol": {"ωB97M-V": 121.2, "PW6B95-D3(BJ)": 103.8, "PBE0-D3(BJ)": 97.1, "r²SCAN-D4": 82.3, "CCSD(T)": 126.3, "range": "44.0 kJ/mol, 41% of their mean size", "signs": "agree"}, "of_which_zero_point_kJ_mol": 0.8, "entropy_at_298_K_J_mol_K": -143.1, "parting": ["H–Cl 1.70 Å, order 0.34"], "forming": ["V–Cl 2.57 Å, order 0.67", "H–O 1.11 Å, order 0.57"], "charge_on_the_first_reactants_atoms_e": 0.08, "structure_Å": "V 0.00 0.00 0.00; Cl -0.36 -0.08 2.08; Cl 2.08 0.41 0.09; Cl -0.59 1.73 -1.06; O 0.00 -1.43 -0.82; Cl -2.46 -0.71 -0.23; H -1.10 -1.54 -0.81"}]}], "rates": {"°C": [100, 200, 300, 400], "log10_rate_constant_cm3_per_molecule_and_s": {"ωB97M-V": [-30.7, -27.0, -24.6, -22.9], "PW6B95-D3(BJ)": [-28.3, -25.1, -23.0, -21.5], "PBE0-D3(BJ)": [-27.4, -24.4, -22.4, -21.0], "r²SCAN-D4": [-25.3, -22.7, -21.1, -19.8], "CCSD(T)": [-31.4, -27.6, -25.1, -23.3], "range": [6.1, 4.9, 4.0, 3.5]}, "ωB97M-V_log10_chance_per_collision": [-21.3, -17.7, -15.3, -13.6], "ωB97M-V_limited_at_300_°C_by": "a saddle", "ωB97M-V_tunnelling_factor_at_the_highest_saddle": [1.4, 1.3, 1.2, 1.1]}, "doubts": ["A single product has to lose its energy in collisions, so at a reactor's low pressure the rate can be far lower, or the product may fall apart in another way."], "run_times": ["search over shapes, conformers and spins, with the learned potential OrbMol-v2, 3 runs (2 to 7 atoms): 10 to 25 s each on 4 vCPUs (AMD EPYC, Intel Xeon).", "ωB97X-D3(BJ) relaxations and vibrations, and single points in four functionals, in PySCF, 2 runs (5 to 7 atoms): 162 to 565 s each on 8 vCPUs (AMD EPYC).", "ωB97X-D3(BJ) relaxations and vibrations, and single points in four functionals, in PySCF (2 atoms): 8 s on 4 vCPUs (AMD EPYC).", "search for a reaction's path, with the learned potential OrbMol-v2, 2 runs (7 atoms): 115 to 221 s each on 16 vCPUs (AMD EPYC).", "ωB97X-D3(BJ) saddle search and vibrations, and single points in four functionals, in PySCF (7 atoms): 1,453 s on 8 vCPUs (Intel Xeon).", "CCSD(T) in a triple-zeta basis, and MP2 in that and a quadruple-zeta one, in PySCF, 2 runs (7 atoms): 737 to 1,538 s each on 16 vCPUs (AMD EPYC).", "CCSD(T) in a triple-zeta basis, and MP2 in that and a quadruple-zeta one, in PySCF (5 atoms): 396 s on 8 vCPUs (AMD EPYC).", "CCSD(T) in a triple-zeta basis, and MP2 in that and a quadruple-zeta one, in PySCF (2 atoms): 4 s on 4 vCPUs (AMD EPYC)."]}